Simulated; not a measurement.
{"material": "R3m MoS₂(0001) on F-43m GaAs(110)", "family": "junctions of semiconductors and insulators", "design": {"substrate": "GaAs", "film": "MoS2 R3m", "fit": 1}, "method": "One abrupt interface between two stoichiometric slabs in vacuum, at 0 K, with the film strained to the substrate. Indices are on the axes of each space group's standard setting. Each crystal was relaxed beforehand in r²SCAN+rVV10 in VASP. The learned potential PET-MAD ranked its faces and endings, and with D3 chose the arrangement, and but for magnetic metals and some other magnets set the film's thinning and inner displacements and each slab's far face, which DFT holds as they are. r²SCAN+rVV10 in our DFT code (PAW, 480 eV, dipole correction) relaxed up to 6 Å on each side of the interface, and the same atoms of each slab alone, for up to three pairs of endings. The values are those of the pair with the highest work of separation less the cost of its two cuts, which is the potential's less what the bare slabs gain in DFT. Band edges are those of the unstrained bulk crystals in HSE06, plus any spin–orbit shift from r²SCAN in VASP, lined up by the atoms' potentials in each slab's middle, and followed to the interface along any field there.", "check_against_measurements": {"summary": "The valence offsets were compared with published measurements on 103 pairs, whatever face was measured, and the conduction offsets on 40, many of them derived from measured gaps. They were 0.91 and 0.93 eV off (root mean square). Half of the valence offsets were within 0.38 eV, but 19 missed by over 1 eV, and the worst by 3.9 eV. Sorted afterwards, those with a face that is said to be made neutral by a partly filled plane, or with a warning of a field, did no better than predicting no change, and those with a gap of over 6 eV were about 1.2 eV off. The work and the dipole are unchecked. About a fifth of the library was added after this comparison: most of its magnets, ordered alloys and semimetals, every crystal of over 24 atoms, and those with Pr, Nd or a noble gas.", "properties": {"valence offset": {"bar": "missed, with a mean error in a change of 0.92 eV, against a bar of 0.35 and 1.76 for predicting no change", "least_change_taken_as_resolved": "0.95 eV"}, "conduction offset": {"bar": "missed, with a mean error in a change of 0.70 eV, against a bar of 0.35 and 1.42 for predicting no change", "least_change_taken_as_resolved": "0.95 eV"}}}, "known_limit": "Our DFT code often warns that a k-mesh, which is shifted off Γ, lacks the crystal's symmetry. For 107 bulk crystals with that warning, the HSE06 gaps were within 0.1 eV of VASP's. Its effect on the slabs is untested.", "warnings": ["Nothing tests how far the two crystals would react in time, or whether this interface could be grown. Other faces, endings or oxygen contents can give very different values."], "substrate": {"formula": "GaAs", "space_group": "F-43m", "lattice_lengths_A": [5.65, 5.65, 5.65], "face": "(110)", "cells_in_the_ending": 1, "outer_planes_before_relaxing": "GaAs, GaAs at 2.0 Å", "on_the_relaxed_bare_face": "each element's outermost atom lies at a depth of 0.0 Å for As and 0.7 Å for Ga", "hse06_gap_eV": 1.31, "r2scan_rvv10_gap_without_spin_orbit_coupling_eV": 1.02, "spin_orbit_coupling_included": true, "bare_ionisation_energy_eV": 5.17, "bare_electron_affinity_eV": 3.86}, "film": {"formula": "MoS2", "space_group": "R3m", "lattice_lengths_A": [3.178, 3.178, 18.608], "face": "(0001)", "cells_in_the_ending": 1, "outer_planes_before_relaxing": "S, Mo at 1.6 Å", "on_the_relaxed_bare_face": "each element's outermost atom lies at a depth of 0.0 Å for S and 1.5 Å for Mo", "note": "The lattice lengths are the unstrained crystal's, and the bare levels the strained film's.", "hse06_gap_eV": 1.41, "r2scan_rvv10_gap_without_spin_orbit_coupling_eV": 1.02, "spin_orbit_coupling_included": true, "bare_ionisation_energy_eV": 5.81, "bare_electron_affinity_eV": 4.4}, "fit": "10 cells of MoS₂(0001) on 4 of GaAs(110), with [10-10] along [001], in 90.3 Å² and 216 atoms; the film is strained by +2.6% and +0.6% in the plane and −0.5% along its normal", "values": {"valence_offset_eV": -0.49, "conduction_offset_eV": -0.39, "work_of_separation_J_per_m2": 0.26, "shortest_distance_across_A": 3.41, "interface_dipole_eV": 0.15, "alignment": "staggered (type II), with the lower conduction edge in MoS₂ and the higher valence edge in GaAs"}, "standard_errors": {}, "definitions": {"valence_offset_eV": "The film's valence edge less the substrate's.", "conduction_offset_eV": "The film's conduction edge less the substrate's.", "work_of_separation_J_per_m2": "The energy to part the interface into two relaxed slabs, with the film still strained.", "shortest_distance_across_A": "The shortest distance between an atom of the substrate and one of the film.", "interface_dipole_eV": "How far joining raises the film's levels against the substrate's, from where a common vacuum level puts them."}, "search": ["the learned potential PET-MAD, with D3's dispersion, relaxed 32 placings, and has a work of separation of 0.25 J/m² for this one", "GaAs ends, before relaxing and in one cell of its face, in GaAs, GaAs at 2.0 Å", "MoS₂ ends, before relaxing and in one cell of its face, in S, Mo at 1.6 Å"], "other_endings": [], "bonding": "shortest distance across 3.41 Å (S–As, the film's atom first); contacts within 1.17 times their covalent radii and 0.7 Å of both atoms' shortest: none", "structure": {"cell_A": [[0.0, 5.65, 0.0], [-15.98, 0.0, 0.0], [0.0, 0.0, 60.48]], "symbols": "Ga As Ga As Ga As Ga As Ga As Ga As Ga As Ga As Ga As Ga As Ga As Ga As Ga As Ga As Ga As Ga As Ga As Ga As Ga As Ga As Ga As Ga As Ga As Ga As Ga As Ga As Ga As Ga As Ga As Ga As Ga As Ga As Ga As Ga As Ga As Ga As Ga As Ga As Ga As Ga As Ga As Ga As Ga As Ga As Ga As Ga As Ga As Ga As S Mo S S Mo S S Mo S S Mo S S Mo S S Mo S S Mo S S Mo S S Mo S S Mo S S Mo S S Mo S S Mo S S Mo S S Mo S S Mo S S Mo S S Mo S S Mo S S Mo S S Mo S S Mo S S Mo S S Mo S S Mo S S Mo S S Mo S S Mo S S Mo S S Mo S S Mo S S Mo S S Mo S S Mo S S Mo S S Mo S S Mo S S Mo S S Mo S S Mo S", "substrate_atoms": 96, "positions_from_the_learned_potential_A": [[-9.99, 2.42, 7.39], [-11.99, 1.23, 6.72], [-11.99, 0.01, 8.88], [-9.99, 4.25, 8.98], [-9.99, 2.81, 10.97], [-11.99, 1.39, 10.94], [-11.98, 0.0, 12.95], [-9.99, 4.24, 12.95], [-9.99, 2.82, 14.95], [-11.98, 1.41, 14.95], [-11.98, 0.0, 16.95], [-9.99, 4.24, 16.95], [-9.99, 2.82, 18.95], [-11.98, 1.41, 18.95], [-11.98, 0.0, 20.94], [-9.99, 4.24, 20.94], [-9.99, 2.82, 22.94], [-11.98, 1.41, 22.94], [-11.98, 5.64, 24.93], [-9.99, 4.22, 24.95], [-9.99, 2.85, 27.02], [-11.99, 1.43, 26.93], [-11.99, 5.27, 28.53], [-9.99, 4.06, 29.16], [-6.0, 2.42, 7.39], [-8.0, 1.23, 6.72], [-7.99, 0.01, 8.88], [-6.0, 4.25, 8.98], [-5.99, 2.81, 10.97], [-7.99, 1.39, 10.94], [-7.99, 0.0, 12.95], [-5.99, 4.24, 12.95], [-5.99, 2.82, 14.95], [-7.99, 1.41, 14.95], [-7.99, 0.0, 16.95], [-5.99, 4.24, 16.95], [-5.99, 2.82, 18.95], [-7.99, 1.41, 18.95], [-7.99, 0.0, 20.94], [-5.99, 4.24, 20.94], [-5.99, 2.82, 22.94], [-7.99, 1.41, 22.94], [-7.99, 5.64, 24.93], [-5.99, 4.22, 24.95], [-5.99, 2.85, 27.01], [-7.99, 1.43, 26.93], [-7.99, 5.27, 28.53], [-5.98, 4.06, 29.16], [-2.0, 2.42, 7.39], [-4.0, 1.23, 6.72], [-4.0, 0.01, 8.88], [-2.0, 4.25, 8.98], [-2.0, 2.81, 10.97], [-4.0, 1.39, 10.94], [-3.99, 0.0, 12.95], [-2.0, 4.24, 12.95], [-2.0, 2.82, 14.95], [-3.99, 1.41, 14.95], [-3.99, 0.0, 16.95], [-2.0, 4.24, 16.95], [-2.0, 2.82, 18.95], [-3.99, 1.41, 18.95], [-3.99, 0.0, 20.94], [-2.0, 4.24, 20.94], [-2.0, 2.82, 22.94], [-3.99, 1.41, 22.94], [-3.99, 5.64, 24.93], [-2.0, 4.22, 24.95], [-2.0, 2.85, 27.02], [-3.99, 1.43, 26.92], [-3.99, 5.27, 28.52], [-2.0, 4.06, 29.17], [-13.99, 2.42, 7.39], [-0.01, 1.23, 6.72], [-0.0, 0.01, 8.88], [-13.98, 4.25, 8.98], [-13.98, 2.81, 10.97], [-0.0, 1.39, 10.94], [-15.98, 0.0, 12.95], [-13.98, 4.24, 12.95], [-13.98, 2.82, 14.95], [0.0, 1.41, 14.95], [0.0, 0.0, 16.95], [-13.98, 4.24, 16.95], [-13.98, 2.82, 18.95], [-15.98, 1.41, 18.95], [-15.98, 0.0, 20.94], [-13.98, 4.24, 20.94], [-13.98, 2.82, 22.94], [0.0, 1.41, 22.94], [-15.98, 5.64, 24.93], [-13.98, 4.22, 24.95], [-13.98, 2.85, 27.01], [-0.0, 1.43, 26.92], [-0.01, 5.27, 28.52], [-13.99, 4.06, 29.16], [-13.19, 2.59, 53.76], [-13.19, 4.46, 52.22], [-13.19, 2.59, 50.68], [-11.6, 1.63, 47.65], [-11.6, 3.5, 46.11], [-11.6, 1.63, 44.56], [-11.6, 3.51, 41.48], [-13.19, 2.56, 39.94], [-11.6, 3.51, 38.39], [-13.19, 2.55, 35.38], [-13.19, 4.42, 33.83], [-13.18, 2.54, 32.29], [-0.41, 2.59, 53.76], [-0.41, 4.46, 52.22], [-0.41, 2.59, 50.68], [-14.79, 1.63, 47.65], [-14.79, 3.5, 46.11], [-14.79, 1.63, 44.56], [-14.79, 3.51, 41.48], [-0.41, 2.56, 39.94], [-14.79, 3.51, 38.39], [-0.41, 2.56, 35.37], [-0.41, 4.43, 33.82], [-0.4, 2.55, 32.28], [-14.79, 5.41, 53.76], [-14.79, 1.64, 52.22], [-14.79, 5.41, 50.68], [-13.19, 4.45, 47.65], [-13.19, 0.68, 46.11], [-13.19, 4.45, 44.56], [-13.19, 0.68, 41.48], [-14.79, 5.39, 39.94], [-13.19, 0.69, 38.39], [-14.79, 5.38, 35.37], [-14.79, 1.61, 33.83], [-14.79, 5.38, 32.29], [-3.61, 2.59, 53.76], [-3.61, 4.46, 52.22], [-3.61, 2.59, 50.68], [-2.01, 1.63, 47.65], [-2.01, 3.5, 46.11], [-2.01, 1.63, 44.56], [-2.01, 3.51, 41.48], [-3.61, 2.56, 39.94], [-2.01, 3.51, 38.39], [-3.6, 2.56, 35.37], [-3.6, 4.43, 33.82], [-3.61, 2.55, 32.28], [-2.01, 5.41, 53.76], [-2.01, 1.64, 52.22], [-2.01, 5.41, 50.68], [-0.41, 4.45, 47.65], [-0.41, 0.68, 46.11], [-0.41, 4.45, 44.56], [-0.41, 0.68, 41.48], [-2.01, 5.39, 39.94], [-0.41, 0.69, 38.39], [-2.01, 5.38, 35.36], [-2.01, 1.61, 33.82], [-2.0, 5.39, 32.29], [-6.8, 2.59, 53.76], [-6.8, 4.46, 52.22], [-6.8, 2.59, 50.68], [-5.2, 1.63, 47.65], [-5.2, 3.5, 46.11], [-5.2, 1.63, 44.56], [-5.2, 3.51, 41.48], [-6.8, 2.56, 39.94], [-5.2, 3.51, 38.39], [-6.8, 2.55, 35.38], [-6.8, 4.42, 33.83], [-6.81, 2.54, 32.29], [-5.2, 5.41, 53.76], [-5.2, 1.64, 52.22], [-5.2, 5.41, 50.68], [-3.61, 4.45, 47.65], [-3.61, 0.68, 46.11], [-3.61, 4.45, 44.56], [-3.61, 0.68, 41.48], [-5.2, 5.39, 39.94], [-3.61, 0.69, 38.39], [-5.2, 5.38, 35.37], [-5.2, 1.61, 33.83], [-5.2, 5.39, 32.29], [-10.0, 2.59, 53.76], [-10.0, 4.46, 52.22], [-10.0, 2.59, 50.68], [-8.4, 1.63, 47.65], [-8.4, 3.5, 46.11], [-8.4, 1.63, 44.56], [-8.4, 3.51, 41.48], [-10.0, 2.56, 39.94], [-8.4, 3.51, 38.39], [-10.0, 2.55, 35.38], [-10.0, 4.42, 33.83], [-10.0, 2.53, 32.31], [-8.4, 5.41, 53.76], [-8.4, 1.64, 52.22], [-8.4, 5.41, 50.68], [-6.8, 4.45, 47.65], [-6.8, 0.68, 46.11], [-6.8, 4.45, 44.56], [-6.8, 0.68, 41.48], [-8.4, 5.39, 39.94], [-6.8, 0.69, 38.39], [-8.4, 5.37, 35.38], [-8.4, 1.6, 33.84], [-8.4, 5.38, 32.29], [-11.6, 5.41, 53.76], [-11.6, 1.64, 52.22], [-11.6, 5.41, 50.68], [-10.0, 4.45, 47.65], [-10.0, 0.68, 46.11], [-10.0, 4.45, 44.56], [-10.0, 0.68, 41.48], [-11.6, 5.39, 39.94], [-10.0, 0.69, 38.39], [-11.6, 5.37, 35.38], [-11.59, 1.59, 33.84], [-11.59, 5.37, 32.29]], "relaxed_positions_A": [[-9.99, 2.42, 7.39], [-11.99, 1.23, 6.72], [-11.99, 0.01, 8.88], [-9.99, 4.25, 8.98], [-9.99, 2.81, 10.97], [-11.99, 1.39, 10.94], [-11.98, 0.0, 12.95], [-9.99, 4.24, 12.95], [-9.99, 2.82, 14.95], [-11.98, 1.41, 14.95], [-11.98, 0.0, 16.95], [-9.99, 4.24, 16.95], [-9.99, 2.82, 18.95], [-11.98, 1.41, 18.95], [-11.98, 0.0, 20.94], [-9.99, 4.24, 20.94], [-9.99, 2.82, 22.94], [-11.98, 1.41, 22.94], [-11.98, 5.64, 24.92], [-9.99, 4.22, 24.96], [-9.99, 2.85, 27.01], [-11.98, 1.43, 26.93], [-11.99, 5.26, 28.52], [-9.99, 4.06, 29.15], [-6.0, 2.42, 7.39], [-8.0, 1.23, 6.72], [-7.99, 0.01, 8.88], [-6.0, 4.25, 8.98], [-5.99, 2.81, 10.97], [-7.99, 1.39, 10.94], [-7.99, 0.0, 12.95], [-5.99, 4.24, 12.95], [-5.99, 2.82, 14.95], [-7.99, 1.41, 14.95], [-7.99, 0.0, 16.95], [-5.99, 4.24, 16.95], [-5.99, 2.82, 18.95], [-7.99, 1.41, 18.95], [-7.99, 0.0, 20.94], [-5.99, 4.24, 20.94], [-5.99, 2.82, 22.94], [-7.99, 1.41, 22.94], [-7.99, 5.64, 24.92], [-5.99, 4.22, 24.95], [-5.99, 2.85, 27.01], [-7.99, 1.43, 26.93], [-7.99, 5.26, 28.52], [-5.99, 4.06, 29.16], [-2.0, 2.42, 7.39], [-4.0, 1.23, 6.72], [-4.0, 0.01, 8.88], [-2.0, 4.25, 8.98], [-2.0, 2.81, 10.97], [-4.0, 1.39, 10.94], [-3.99, 0.0, 12.95], [-2.0, 4.24, 12.95], [-2.0, 2.82, 14.95], [-3.99, 1.41, 14.95], [-3.99, 0.0, 16.95], [-2.0, 4.24, 16.95], [-2.0, 2.82, 18.95], [-3.99, 1.41, 18.95], [-3.99, 0.0, 20.94], [-2.0, 4.24, 20.94], [-2.0, 2.82, 22.94], [-3.99, 1.41, 22.94], [-3.99, 5.64, 24.92], [-2.0, 4.22, 24.95], [-2.0, 2.85, 27.01], [-3.99, 1.43, 26.93], [-3.99, 5.26, 28.51], [-2.0, 4.05, 29.16], [-13.99, 2.42, 7.39], [-0.01, 1.23, 6.72], [-0.0, 0.01, 8.88], [-13.98, 4.25, 8.98], [-13.98, 2.81, 10.97], [-0.0, 1.39, 10.94], [-15.98, 0.0, 12.95], [-13.98, 4.24, 12.95], [-13.98, 2.82, 14.95], [0.0, 1.41, 14.95], [0.0, 0.0, 16.95], [-13.98, 4.24, 16.95], [-13.98, 2.82, 18.95], [-15.98, 1.41, 18.95], [-15.98, 0.0, 20.94], [-13.98, 4.24, 20.94], [-13.98, 2.82, 22.94], [0.0, 1.41, 22.94], [-15.98, 5.64, 24.92], [-13.98, 4.22, 24.95], [-13.98, 2.85, 27.01], [0.0, 1.43, 26.93], [-0.0, 5.26, 28.51], [-13.99, 4.06, 29.16], [-13.19, 2.6, 53.79], [-13.19, 4.48, 52.25], [-13.19, 2.61, 50.71], [-11.59, 1.64, 47.68], [-11.59, 3.52, 46.14], [-11.59, 1.64, 44.6], [-11.59, 3.53, 41.51], [-13.19, 2.58, 39.97], [-11.59, 3.53, 38.43], [-13.19, 2.56, 35.37], [-13.19, 4.43, 33.82], [-13.19, 2.54, 32.29], [-0.41, 2.6, 53.79], [-0.41, 4.48, 52.25], [-0.41, 2.61, 50.71], [-14.79, 1.64, 47.68], [-14.79, 3.52, 46.14], [-14.79, 1.64, 44.6], [-14.79, 3.53, 41.51], [-0.41, 2.58, 39.97], [-14.79, 3.53, 38.43], [-0.41, 2.56, 35.37], [-0.41, 4.44, 33.82], [-0.4, 2.56, 32.28], [-14.79, 5.43, 53.79], [-14.79, 1.66, 52.25], [-14.79, 5.43, 50.71], [-13.19, 4.47, 47.68], [-13.19, 0.7, 46.14], [-13.19, 4.47, 44.6], [-13.19, 0.7, 41.51], [-14.79, 5.41, 39.97], [-13.19, 0.7, 38.43], [-14.79, 5.38, 35.36], [-14.79, 1.61, 33.83], [-14.79, 5.39, 32.29], [-3.61, 2.6, 53.79], [-3.61, 4.48, 52.25], [-3.6, 2.61, 50.71], [-2.01, 1.64, 47.68], [-2.01, 3.52, 46.14], [-2.01, 1.64, 44.6], [-2.01, 3.53, 41.51], [-3.6, 2.58, 39.97], [-2.01, 3.53, 38.43], [-3.6, 2.56, 35.37], [-3.6, 4.44, 33.82], [-3.61, 2.56, 32.28], [-2.01, 5.43, 53.79], [-2.01, 1.66, 52.25], [-2.01, 5.43, 50.71], [-0.41, 4.47, 47.68], [-0.41, 0.7, 46.14], [-0.41, 4.47, 44.6], [-0.41, 0.7, 41.51], [-2.01, 5.41, 39.97], [-0.41, 0.7, 38.43], [-2.01, 5.38, 35.36], [-2.01, 1.62, 33.83], [-2.01, 5.4, 32.3], [-6.8, 2.6, 53.79], [-6.8, 4.48, 52.25], [-6.8, 2.61, 50.71], [-5.2, 1.64, 47.68], [-5.2, 3.52, 46.14], [-5.2, 1.64, 44.6], [-5.2, 3.53, 41.51], [-6.8, 2.58, 39.97], [-5.2, 3.53, 38.43], [-6.8, 2.56, 35.37], [-6.8, 4.43, 33.82], [-6.81, 2.54, 32.29], [-5.2, 5.43, 53.79], [-5.2, 1.66, 52.25], [-5.2, 5.43, 50.71], [-3.6, 4.47, 47.68], [-3.6, 0.7, 46.14], [-3.6, 4.47, 44.6], [-3.6, 0.7, 41.51], [-5.2, 5.41, 39.97], [-3.6, 0.7, 38.43], [-5.2, 5.38, 35.36], [-5.2, 1.61, 33.83], [-5.2, 5.39, 32.29], [-10.0, 2.6, 53.79], [-10.0, 4.48, 52.25], [-10.0, 2.61, 50.71], [-8.4, 1.64, 47.68], [-8.4, 3.52, 46.14], [-8.4, 1.64, 44.6], [-8.4, 3.53, 41.51], [-10.0, 2.58, 39.97], [-8.4, 3.53, 38.43], [-10.0, 2.55, 35.37], [-10.0, 4.42, 33.82], [-10.0, 2.53, 32.3], [-8.4, 5.43, 53.79], [-8.4, 1.66, 52.25], [-8.4, 5.43, 50.71], [-6.8, 4.47, 47.68], [-6.8, 0.7, 46.14], [-6.8, 4.47, 44.6], [-6.8, 0.7, 41.51], [-8.4, 5.41, 39.97], [-6.8, 0.7, 38.43], [-8.4, 5.37, 35.36], [-8.4, 1.6, 33.84], [-8.39, 5.38, 32.28], [-11.6, 5.43, 53.79], [-11.6, 1.66, 52.25], [-11.59, 5.43, 50.71], [-10.0, 4.47, 47.68], [-10.0, 0.7, 46.14], [-10.0, 4.47, 44.6], [-10.0, 0.7, 41.51], [-11.59, 5.41, 39.97], [-10.0, 0.7, 38.43], [-11.59, 5.37, 35.36], [-11.59, 1.6, 33.84], [-11.6, 5.38, 32.28]], "largest_force_eV_per_A": 0.027}, "run_times": ["structure search with the learned potential PET-MAD and D3 (216 atoms): 239 s on 16 vCPUs (Intel Xeon).", "r²SCAN+rVV10 potentials and edges of a bulk crystal in our DFT code, 2 runs (2 to 3 atoms): 9 s each on 16 vCPUs (AMD EPYC, Intel Xeon).", "HSE06 band edges of a bulk crystal in our DFT code, 2 runs (2 to 3 atoms): 11 to 17 s each on 16 vCPUs (AMD EPYC, Intel Xeon).", "r²SCAN+rVV10 relaxation of a slab in our DFT code, 3 runs (96 to 216 atoms): 96 to 870 s each on 16 vCPUs (AMD EPYC, Intel Xeon).", "r²SCAN+rVV10 single point of a slab in our DFT code, 3 runs (96 to 216 atoms): 83 to 506 s each on 16 vCPUs (AMD EPYC)."]}